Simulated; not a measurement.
{"formula": "Sr13Y6F43", "space_group": "R3", "property": "magnetic ground state among collinear orders", "method": {"name": "r²SCAN", "program": "dft", "known_error": "On insulators without a U in our tests, it told rightly whether a magnet has a net moment or is an antiferromagnet in 124 of 135, missed measured ordered moments by 0.4 μB on average, and gave an order to 9 of 22 that really have none. Its competing phases and elements may have used any of our builds. Put on one zero, their energies agreed within 0.13 meV per atom in nine of ten, but about one magnetic run in fifty ended in another state."}, "notes": ["The moments are spins alone, and a site's is that within a sphere whose radius is about 0.4 of its atom's shortest bond.", "A label such as Y1 counts that element's sites, in the structure's order."], "caution": "Some of these results are doubtful; see the notes after them.", "structure": {"cell": {"a": 17.498, "c": 9.975}, "sites": [["Sr", "3a", 0, 0, 0], ["Sr", "9b", 0.0323, 0.765, 0.3233], ["Sr", "9b", 0.0691, 0.5059, 0.6485], ["Sr", "9b", 0.0983, 0.399, 0.3056], ["Sr", "9b", 0.1728, 0.7694, 0.6467], ["Y", "9b", 0.0162, 0.8738, 0.6584], ["Y", "9b", 0.1398, 0.0158, 0.3057], ["F", "3a", 0, 0, 0.3846], ["F", "9b", 0.0139, 0.9017, 0.218], ["F", "9b", 0.0179, 0.8791, 0.8925], ["F", "9b", 0.0297, 0.7535, 0.5759], ["F", "9b", 0.0379, 0.7546, 0.0683], ["F", "9b", 0.0707, 0.5014, 0.8965], ["F", "9b", 0.0708, 0.518, 0.3991], ["F", "9b", 0.0798, 0.1859, 0.4763], ["F", "9b", 0.087, 0.3828, 0.5592], ["F", "9b", 0.0893, 0.3925, 0.0521], ["F", "9b", 0.1158, 0.014, 0.7244], ["F", "9b", 0.1454, 0.0185, 0.0711], ["F", "9b", 0.1674, 0.7646, 0.3997], ["F", "9b", 0.1854, 0.7793, 0.8976], ["F", "9b", 0.1855, 0.1089, 0.4806]], "relaxed_in": "r²SCAN", "starting_structure": "a guess, made by putting other elements into another crystal's structure, and relaxing or resizing it with learned potentials"}, "values": {"magnetic_order": "ferromagnetic", "kind_of_order_is_decided_in_this_method": false, "net_moment_μB_per_formula_unit": 1.0, "magnetisation_T": 0.013, "site_moments_μB": {"Y1": 0.06}}, "ground_state": {"method": "r²SCAN", "program": "dft", "energy_above_hull_meV_per_atom": 14}, "notes_on_the_results": {"notes": ["The crystal's relaxation moved far from the starting structure.", "The magnetic order is undecided, since no order with opposed spins was tried. The values are for parallel spins.", "This is the lowest state found from three collinear starts. With the two compared states relaxed and with the full k-points, the best other state, which has no moments, lies 78 meV per magnetic atom higher. Most of the moment lies outside the spheres of the atoms that count as magnetic, so these energies aren't couplings between those atoms' spins. The atoms that count as magnetic here are half of the Y.", "Where a spin is spread over several atoms, as here, the gap in r²SCAN was typically about half of HSE06's in our tests."]}}